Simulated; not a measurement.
{"series": "Thermal ALD from MoO2Br2 and SiH2Cl2", "what_changes": "the film or its face", "about": "These values are gathered from the members' own records, and the series may have further members that aren't given here. A pair of members is compared in the methods that have both. The methods disagree on it if two put it in opposite orders, each by more than any stated margin, and it's otherwise too close to tell if one is within that margin. Signs are counted likewise. A percentage is null where the mean size is within the margin. Agreement between methods doesn't show that they're right.", "quantities": [{"quantity": "the width of the film's window of self-limited growth up to 400 °C, in K (25 for each temperature in it)", "methods_and_checks": ["Our own mean-field simulations of thermal ALD on one face of the film, every 25 °C from 50 to 650 °C, with rate constants from plane-wave DFT: rev-vdW-DF2's structures and vibrations, and each functional's single points. Doses are 10 Pa of the precursor for 2 s and 100 Pa of each co-reactant for 10 s. optB88-vdW is close kin to rev-vdW-DF2, and RPBE has no dispersion, which can give a molecule a false barrier to landing. The model has only the film's own surface and buries free carbon only where a quantity says so, so it can miss the decomposition that ends a real window. It assumes that by-products never return, so that an uphill cycle can run, that a dose of Si or B limits itself, and that just one layer of a compound film can react in a cycle, and mixes freely. It also assumes that H and a co-reactant's own species don't crowd the precursor's, though in DFT's layers they do. Many windows rest on that, so a note gives rev-vdW-DF2's value with shared crowding where it differs. Each cycle has its own list of steps, whose choice can change a carbon-bearing precursor's growth hundreds of times, and decide whether there is any. A full layer can jam, since a step's products need their whole size in it, which can give a false lack of growth. Growth can be very sensitive to those sizes: making one residue 7% smaller cut one cycle's a hundredfold, and giving fragments that differ only in H their own sizes, in place of one, moved some onsets by over 200 K, in several functionals alike. Growth counts as the film's where it's near its composition, the precursor doesn't go on depositing with its residues, and no one foreign solid stays favoured, with over one atom a nm² of its foreign elements on the face, through all the doses (in unlimited growth, the precursor's) of the last cycle, or of most of the last ones where they swing. One usually is after some dose, so a real film may be impure. Growth doesn't count as self-limited where a longer dose of the precursor, or of a co-reactant with Al or Zn, was found to raise the deposit steeply, to several layers. All four functionals put every checked deposition from a halide, a carbonyl or RuO4 too far uphill, by about half of its enthalpy's mean size, so a lack of growth, or etching, may be false even where they agree. This model missed our pass mark against published processes (70% of each outcome right, and temperatures within 50 K, better than guessing their median and 75% in order). So did an earlier version, whose cases guided its changes. It ran at its own doses, on flat faces, and is fitted to no case, but wasn't built blind to any. Growth counted, self-limited or not, at any temperature that the paper tried, unless one foreign solid stayed favoured. The figures are rev-vdW-DF2's. Its new cases are too few for a pass. Of 6 processes that grew the metal, it grew it in 3, but all of those are just old cases with one more dose. In 6 that grew an oxide or a nitride, it grew no metal, but nothing else either. For 7 precursors, its temperatures of decomposition were a mean 219 K from the published ones (42% of the absolute temperature; +162 K with its sign), or 120 K (23%; +40 K) if their carbon can become graphite, against 85 K for guessing their median. Many of the published ones are only upper bounds, and one is disputed. On the old cases, which are no test of the changes, it grew the metal in 19 of the 24 that did (RPBE in 4, and rev-vdW-DF2 in 2 if every adsorbate crowds every other), and wrongly in 3 of the 11 that didn't. It was off by 78 K (16%; +58 K) in 18 lowest reported temperatures of growth, against 47 K for guessing, and by 267 K (50%; +255 K) in 8 of decomposition, or 126 K (24%; +37 K) with graphite, against 86 K. Temperatures outside 50 to 650 °C count as those ends, and without graphite 9 of the 15 precursors didn't decompose below 650 °C. Most of the processes that grew the metal burn the ligands of Ru, Rh or Ir, and none confirms the model's growth from a chloride, or of a silicide or an aluminide. The model also missed our pass mark on published processes for Co, Cu, Ni, Pt, W and four nitrides, with no silicide or aluminide among them. They were listed beforehand, but the model was then changed after runs on closely related cycles, and a few weren't calculated. In rev-vdW-DF2 it grew the metal in 13 of 15 that did (7 if every adsorbate crowds every other, and 4 in RPBE), though two of those were only a Cu precursor's own decomposition. The count stayed at 13 until more of nitrogen's steps were added, which made it 14, but that came after these results had been seen, so the gain is no test. It grew the metal in just 2 of 12 more that had been set aside as poorer tests. It grew a conducting nitride in 2 of 10 that did, and only from 450 °C. Of 28 that gave an oxide, another nitride or nothing, it wrongly grew the conductor in 11 (4 with that crowding), and nothing in 14. With O₂ or O₃ as the only co-reactant, all 12 processes of Co, Cu, Ni and W really gave oxides, but it gave the metal in 7. It was off by a mean 122 K (23% of the absolute temperature; +89 K with its sign) in 11 lowest reported temperatures of growth, most of all on the nitrides, against 79 K for guessing their median. In 11 temperatures of decomposition, many only bounds and none on Cu or Ni, it was off by 264 K (51%; +264 K), or 135 K (26%; +84 K) with graphite, against 66 K. Those figures count as 650 °C the 2 that didn't grow below that, and the 7 that didn't decompose (1 with graphite)."], "members": [{"member": "Mo₃Si(110)", "note": "SiO leaves as fast as its vapour pressure in the model allows at 550 to 650 °C in rev-vdW-DF2; 550 to 650 °C in optB88-vdW; 425 to 550 °C in RPBE. That rate is an upper bound, and the pressure can be several powers of ten off, so any etching, onset or end of growth there is unsure. Near or below the simulated amounts of O*, DFT's layers rebuild the face or react, so their saturation is unsure, and a real face may go on reacting.", "rev-vdW-DF2": 0.0, "r²SCAN+rVV10": 0.0, "optB88-vdW": 0.0, "RPBE": 0.0}, {"member": "Mo₅Si₃(110)", "note": "MoOBr2 or SiO leaves as fast as its vapour pressure in the model allows at 550 to 650 °C in rev-vdW-DF2; 375 °C in r²SCAN+rVV10; 550 to 650 °C in optB88-vdW; 425 to 525 °C in RPBE. That rate is an upper bound, and the pressure can be several powers of ten off, so any etching, onset or end of growth there is unsure. Near or below the simulated amounts of O*, DFT's layers rebuild the face or react, so their saturation is unsure, and a real face may go on reacting.", "rev-vdW-DF2": 0.0, "r²SCAN+rVV10": 0.0, "optB88-vdW": 0.0, "RPBE": 0.0}], "agreement": {"margin": 25.0, "all methods but RPBE": {"on_each_member's_sign": {"agree": 0, "disagree": 0, "too_close_to_tell": 2}, "on_each_pair's_order": {"agree": 0, "disagree": 0, "too_close_to_tell": 1}}, "all methods": {"on_each_member's_sign": {"agree": 0, "disagree": 0, "too_close_to_tell": 2}, "on_each_pair's_order": {"agree": 0, "disagree": 0, "too_close_to_tell": 1}}, "r²SCAN+rVV10 against rev-vdW-DF2": {"on_each_member's_sign": {"agree": 0, "disagree": 0, "too_close_to_tell": 2}, "on_each_pair's_order": {"agree": 0, "disagree": 0, "too_close_to_tell": 1}, "mean_difference": 0.0, "mean_absolute_difference_as_percent_of_the_mean_size": null, "mean_absolute_difference_in_changes_between_members_as_percent_of_their_mean_size": null}, "optB88-vdW against rev-vdW-DF2": {"on_each_member's_sign": {"agree": 0, "disagree": 0, "too_close_to_tell": 2}, "on_each_pair's_order": {"agree": 0, "disagree": 0, "too_close_to_tell": 1}, "mean_difference": 0.0, "mean_absolute_difference_as_percent_of_the_mean_size": null, "mean_absolute_difference_in_changes_between_members_as_percent_of_their_mean_size": null}, "RPBE against rev-vdW-DF2": {"on_each_member's_sign": {"agree": 0, "disagree": 0, "too_close_to_tell": 2}, "on_each_pair's_order": {"agree": 0, "disagree": 0, "too_close_to_tell": 1}, "mean_difference": 0.0, "mean_absolute_difference_as_percent_of_the_mean_size": null, "mean_absolute_difference_in_changes_between_members_as_percent_of_their_mean_size": null}}}]}